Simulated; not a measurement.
{"formula": "Ac2O2(CO3)", "space_group": "Cmcm", "property": "band gap", "method": {"name": "HSE06, without phonons or spin–orbit coupling, but for the values that name the coupling", "program": "dft", "known_error": "In our tests on crystals other than halides to which it gave 4 to 6 eV, HSE06 missed 14 measured band gaps by 0.4 eV on average, nearly always too narrow, and 28 edges of absorption by as much, either way."}, "notes": ["HSE06's band edges were sought on its k-mesh, at points where the ground state's bands lie at or near their edges, and where its own levels pointed to a narrower gap. So a place that symmetry doesn't fix is usually taken from those bands, and is only rough.", "The change that spin–orbit coupling makes to the gap is from HSE06 made self-consistent with it.", "Coordinates of k are in the reciprocal axes of the conventional cell."], "caution": "The crystal's structure or ground state is in some doubt; see the notes after the results.", "values": {"band_gap_eV": 5.3, "gap_type": "indirect", "valence_top_at": "near k = (0.33, 1, 0)", "conduction_bottom_at": "Γ", "least_direct_gap_eV": 5.47, "least_direct_gap_at": "near k = (0.31, 1, 0)", "band_gap_with_spin_orbit_eV": 5.2, "least_direct_gap_with_spin_orbit_eV": 5.38}, "structure": {"cell": {"a": 4.156, "b": 7.421, "c": 16.492}, "sites": [["Ac", "8f", 0, 0.1653, 0.0965], ["C", "4c", 0, 0.4304, 0.25], ["O", "4c", 0, 0.2582, 0.25], ["O", "8f", 0, 0.1654, 0.5571], ["O", "8f", 0, 0.4862, 0.6812]], "relaxed_in": "r²SCAN", "starting_structure": "a guess, made by putting other elements into another crystal's structure, and relaxing or resizing it with learned potentials"}, "ground_state": {"method": "r²SCAN", "program": "dft", "energy_above_hull_meV_per_atom": 19, "band_gap_eV": 4.3, "band_gap_with_spin_orbit_eV": 4.22, "magnetic_order": "none"}, "notes_on_the_results": {"notes": ["The remaining notes are on the crystal's structure and ground state.", "The crystal lies 19 meV per atom above another structure of this formula, one built by analogy with a form of La₂CO₅, in space group C2/c."]}, "run_times": {"this_property": ["HSE06 single point with band energies, 2 runs (16 atoms): 13 s (16 k-points, bands at 2 k-points) and 27 s (30 k-points, bands at 6 k-points) on 16 vCPUs.", "HSE06+SOC single point with band energies (16 atoms, 16 k-points, bands at 2 k-points): 14 min on 32 vCPUs (Intel Xeon).", "Together these used 7.9 vCPU-hours."]}}